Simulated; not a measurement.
{"series": "Thermal ALD on Mo₃Si(110) from Mo((CH3)3CN)2(N(CH3)2)2", "what_changes": "the co-reactant", "about": "These values are gathered from the members' own records, and the series may have further members that aren't given here. A pair of members is compared in the methods that have both. The methods disagree on it if two put it in opposite orders, each by more than any stated margin, and it's otherwise too close to tell if one is within that margin. Signs are counted likewise. A percentage is null where the mean size is within the margin. Agreement between methods doesn't show that they're right.", "quantities": [{"quantity": "the width of the film's window of self-limited growth up to 400 °C, in K (25 for each temperature in it)", "methods_and_checks": ["Our own mean-field simulations of thermal ALD on one face of the film, every 25 °C from 50 to 650 °C, with rate constants from plane-wave DFT: rev-vdW-DF2's structures and vibrations, and each functional's single points. Doses are 10 Pa of the precursor for 2 s and 100 Pa of each co-reactant for 10 s. optB88-vdW is close kin to rev-vdW-DF2, and RPBE has no dispersion, which can give a molecule a false barrier to landing. The model has only the film's own surface and buries free carbon only where a quantity says so, so it can miss the decomposition that ends a real window. It assumes that by-products never return, so that an uphill cycle can run, that a dose of Si or B limits itself, and that just one layer of a compound film can react in a cycle, and mixes freely. It also assumes that H and a co-reactant's own species don't crowd the precursor's, though in DFT's layers they do. Many windows rest on that, so a note gives rev-vdW-DF2's value with shared crowding where it differs. Each cycle has its own list of steps, whose choice can change a carbon-bearing precursor's growth hundreds of times, and decide whether there is any. A full layer can jam, since a step's products need their whole size in it, which can give a false lack of growth. Growth can be very sensitive to those sizes: making one residue 7% smaller cut one cycle's a hundredfold, and giving fragments that differ only in H their own sizes, in place of one, moved some onsets by over 200 K, in several functionals alike. Growth counts as the film's where it's near its composition, the precursor doesn't go on depositing with its residues, and no one foreign solid stays favoured, with over one atom a nm² of its foreign elements on the face, through all the doses (in unlimited growth, the precursor's) of the last cycle, or of most of the last ones where they swing. One usually is after some dose, so a real film may be impure. Growth doesn't count as self-limited where a longer dose of the precursor, or of a co-reactant with Al or Zn, was found to raise the deposit steeply, to several layers. All four functionals put every checked deposition from a halide, a carbonyl or RuO4 too far uphill, by about half of its enthalpy's mean size, so a lack of growth, or etching, may be false even where they agree. This model missed our pass mark against published processes (70% of each outcome right, and temperatures within 50 K, better than guessing their median and 75% in order). So did an earlier version, whose cases guided its changes. It ran at its own doses, on flat faces, and is fitted to no case, but wasn't built blind to any. Growth counted, self-limited or not, at any temperature that the paper tried, unless one foreign solid stayed favoured. The figures are rev-vdW-DF2's. Its new cases are too few for a pass. Of 6 processes that grew the metal, it grew it in 3, but all of those are just old cases with one more dose. In 6 that grew an oxide or a nitride, it grew no metal, but nothing else either. For 7 precursors, its temperatures of decomposition were a mean 219 K from the published ones (42% of the absolute temperature; +162 K with its sign), or 120 K (23%; +40 K) if their carbon can become graphite, against 85 K for guessing their median. Many of the published ones are only upper bounds, and one is disputed. On the old cases, which are no test of the changes, it grew the metal in 19 of the 24 that did (RPBE in 4, and rev-vdW-DF2 in 2 if every adsorbate crowds every other), and wrongly in 3 of the 11 that didn't. It was off by 78 K (16%; +58 K) in 18 lowest reported temperatures of growth, against 47 K for guessing, and by 267 K (50%; +255 K) in 8 of decomposition, or 126 K (24%; +37 K) with graphite, against 86 K. Temperatures outside 50 to 650 °C count as those ends, and without graphite 9 of the 15 precursors didn't decompose below 650 °C. Most of the processes that grew the metal burn the ligands of Ru, Rh or Ir, and none confirms the model's growth from a chloride, or of a silicide or an aluminide. The model also missed our pass mark on published processes for Co, Cu, Ni, Pt, W and four nitrides, with no silicide or aluminide among them. They were listed beforehand, but the model was then changed after runs on closely related cycles, and a few weren't calculated. In rev-vdW-DF2 it grew the metal in 13 of 15 that did (7 if every adsorbate crowds every other, and 4 in RPBE), though two of those were only a Cu precursor's own decomposition. The count stayed at 13 until more of nitrogen's steps were added, which made it 14, but that came after these results had been seen, so the gain is no test. It grew the metal in just 2 of 12 more that had been set aside as poorer tests. It grew a conducting nitride in 2 of 10 that did, and only from 450 °C. Of 28 that gave an oxide, another nitride or nothing, it wrongly grew the conductor in 11 (4 with that crowding), and nothing in 14. With O₂ or O₃ as the only co-reactant, all 12 processes of Co, Cu, Ni and W really gave oxides, but it gave the metal in 7. It was off by a mean 122 K (23% of the absolute temperature; +89 K with its sign) in 11 lowest reported temperatures of growth, most of all on the nitrides, against 79 K for guessing their median. In 11 temperatures of decomposition, many only bounds and none on Cu or Ni, it was off by 264 K (51%; +264 K), or 135 K (26%; +84 K) with graphite, against 66 K. Those figures count as 650 °C the 2 that didn't grow below that, and the 7 that didn't decompose (1 with graphite)."], "members": [{"member": "Si2Cl6 and then H2", "note": "Any metal from the precursor by itself grows at this compound face's rates, though it would soon cover the face, so such growth may be false. The precursor's carbon has no sink in the model's main runs, so any that stays shuts the face, and limits the growth by assumption. A lack of deposition by the precursor alone, or a window's upper end, is therefore no sign that it's stable. In the other limit, if its carbon can also become graphite with no barrier, which may be too easy, the precursor alone first goes on depositing at 250 °C in rev-vdW-DF2. Only bare C atoms and chains become graphite, so any other fragments can jam the face, and delay that by over 100 K. In rev-vdW-DF2 at 325 °C a dose converts or removes nearly all of the main solid in the one layer within reach, so with a deeper reach it might go on. Near or below the simulated amounts of N*, DFT's layers rebuild the face or react, so their saturation is unsure, and a real face may go on reacting.", "rev-vdW-DF2": 0.0, "r²SCAN+rVV10": 0.0, "optB88-vdW": 0.0, "RPBE": 0.0}, {"member": "Si2H6", "note": "Any metal from the precursor by itself grows at this compound face's rates, though it would soon cover the face, so such growth may be false. The precursor's carbon has no sink in the model's main runs, so any that stays shuts the face, and limits the growth by assumption. A lack of deposition by the precursor alone, or a window's upper end, is therefore no sign that it's stable. In the other limit, if its carbon can also become graphite with no barrier, which may be too easy, the precursor alone first goes on depositing at 250 °C in rev-vdW-DF2. Only bare C atoms and chains become graphite, so any other fragments can jam the face, and delay that by over 100 K. Near or below the simulated amounts of N*, DFT's layers rebuild the face or react, so their saturation is unsure, and a real face may go on reacting.", "rev-vdW-DF2": 0.0, "r²SCAN+rVV10": 0.0, "optB88-vdW": 0.0, "RPBE": 0.0}, {"member": "Si3H8", "note": "Any metal from the precursor by itself grows at this compound face's rates, though it would soon cover the face, so such growth may be false. The precursor's carbon has no sink in the model's main runs, so any that stays shuts the face, and limits the growth by assumption. A lack of deposition by the precursor alone, or a window's upper end, is therefore no sign that it's stable. In the other limit, if its carbon can also become graphite with no barrier, which may be too easy, the precursor alone first goes on depositing at 250 °C in rev-vdW-DF2. Only bare C atoms and chains become graphite, so any other fragments can jam the face, and delay that by over 100 K. Near or below the simulated amounts of N*, DFT's layers rebuild the face or react, so their saturation is unsure, and a real face may go on reacting.", "rev-vdW-DF2": 0.0, "r²SCAN+rVV10": 0.0, "optB88-vdW": 0.0, "RPBE": 0.0}, {"member": "SiCl4 and then H2", "note": "Any metal from the precursor by itself grows at this compound face's rates, though it would soon cover the face, so such growth may be false. The precursor's carbon has no sink in the model's main runs, so any that stays shuts the face, and limits the growth by assumption. A lack of deposition by the precursor alone, or a window's upper end, is therefore no sign that it's stable. In the other limit, if its carbon can also become graphite with no barrier, which may be too easy, the precursor alone first goes on depositing at 250 °C in rev-vdW-DF2. Only bare C atoms and chains become graphite, so any other fragments can jam the face, and delay that by over 100 K. Near or below the simulated amounts of N*, DFT's layers rebuild the face or react, so their saturation is unsure, and a real face may go on reacting.", "rev-vdW-DF2": 0.0, "r²SCAN+rVV10": 0.0, "optB88-vdW": 0.0, "RPBE": 0.0}, {"member": "SiH2Cl2", "note": "Any metal from the precursor by itself grows at this compound face's rates, though it would soon cover the face, so such growth may be false. The precursor's carbon has no sink in the model's main runs, so any that stays shuts the face, and limits the growth by assumption. A lack of deposition by the precursor alone, or a window's upper end, is therefore no sign that it's stable. In the other limit, if its carbon can also become graphite with no barrier, which may be too easy, the precursor alone first goes on depositing at 250 °C in rev-vdW-DF2. Only bare C atoms and chains become graphite, so any other fragments can jam the face, and delay that by over 100 K. Near or below the simulated amounts of N*, DFT's layers rebuild the face or react, so their saturation is unsure, and a real face may go on reacting.", "rev-vdW-DF2": 0.0, "r²SCAN+rVV10": 0.0, "optB88-vdW": 0.0, "RPBE": 0.0}, {"member": "SiH2I2", "note": "Any metal from the precursor by itself grows at this compound face's rates, though it would soon cover the face, so such growth may be false. The precursor's carbon has no sink in the model's main runs, so any that stays shuts the face, and limits the growth by assumption. A lack of deposition by the precursor alone, or a window's upper end, is therefore no sign that it's stable. In the other limit, if its carbon can also become graphite with no barrier, which may be too easy, the precursor alone first goes on depositing at 250 °C in rev-vdW-DF2. Only bare C atoms and chains become graphite, so any other fragments can jam the face, and delay that by over 100 K. Growth counts as self-limited at 375 °C in r²SCAN+rVV10, though it's unlimited at a lower temperature. Only thresholds tell the two apart, so it may still rise in step with the dose. Near or below the simulated amounts of N*, DFT's layers rebuild the face or react, so their saturation is unsure, and a real face may go on reacting.", "rev-vdW-DF2": 0.0, "r²SCAN+rVV10": 0.0, "optB88-vdW": 0.0, "RPBE": 0.0}, {"member": "SiH3CH3", "note": "Any metal from the precursor by itself grows at this compound face's rates, though it would soon cover the face, so such growth may be false. The precursor's carbon has no sink in the model's main runs, so any that stays shuts the face, and limits the growth by assumption. A lack of deposition by the precursor alone, or a window's upper end, is therefore no sign that it's stable. In the other limit, if its carbon can also become graphite with no barrier, which may be too easy, the precursor alone first goes on depositing at 250 °C in rev-vdW-DF2. Only bare C atoms and chains become graphite, so any other fragments can jam the face, and delay that by over 100 K. Near or below the simulated amounts of N*, DFT's layers rebuild the face or react, so their saturation is unsure, and a real face may go on reacting.", "rev-vdW-DF2": 0.0, "r²SCAN+rVV10": 0.0, "optB88-vdW": 0.0, "RPBE": 0.0}, {"member": "SiH3Cl", "note": "Any metal from the precursor by itself grows at this compound face's rates, though it would soon cover the face, so such growth may be false. The precursor's carbon has no sink in the model's main runs, so any that stays shuts the face, and limits the growth by assumption. A lack of deposition by the precursor alone, or a window's upper end, is therefore no sign that it's stable. In the other limit, if its carbon can also become graphite with no barrier, which may be too easy, the precursor alone first goes on depositing at 250 °C in rev-vdW-DF2. Only bare C atoms and chains become graphite, so any other fragments can jam the face, and delay that by over 100 K. Near or below the simulated amounts of N*, DFT's layers rebuild the face or react, so their saturation is unsure, and a real face may go on reacting.", "rev-vdW-DF2": 0.0, "r²SCAN+rVV10": 0.0, "optB88-vdW": 0.0, "RPBE": 0.0}, {"member": "SiH3N(CH3)2", "note": "Any metal from the precursor by itself grows at this compound face's rates, though it would soon cover the face, so such growth may be false. The precursor's carbon has no sink in the model's main runs, so any that stays shuts the face, and limits the growth by assumption. A lack of deposition by the precursor alone, or a window's upper end, is therefore no sign that it's stable. In the other limit, if its carbon can also become graphite with no barrier, which may be too easy, the precursor alone first goes on depositing at 250 °C in rev-vdW-DF2. Only bare C atoms and chains become graphite, so any other fragments can jam the face, and delay that by over 100 K. At 275 and 400 °C in rev-vdW-DF2 the cycles don't settle, but swing, and their mean is given. Such swings need the model's uniform layer, and may not be real. In rev-vdW-DF2 at 350 to 400 °C a dose converts or removes nearly all of the main solid in the one layer within reach, so with a deeper reach it might go on. Near or below the simulated amounts of N*, DFT's layers rebuild the face or react, so their saturation is unsure, and a real face may go on reacting.", "rev-vdW-DF2": 0.0, "r²SCAN+rVV10": 0.0, "optB88-vdW": 0.0, "RPBE": 0.0}, {"member": "SiH4", "note": "Any metal from the precursor by itself grows at this compound face's rates, though it would soon cover the face, so such growth may be false. The precursor's carbon has no sink in the model's main runs, so any that stays shuts the face, and limits the growth by assumption. A lack of deposition by the precursor alone, or a window's upper end, is therefore no sign that it's stable. In the other limit, if its carbon can also become graphite with no barrier, which may be too easy, the precursor alone first goes on depositing at 250 °C in rev-vdW-DF2. Only bare C atoms and chains become graphite, so any other fragments can jam the face, and delay that by over 100 K. Near or below the simulated amounts of N*, DFT's layers rebuild the face or react, so their saturation is unsure, and a real face may go on reacting.", "rev-vdW-DF2": 0.0, "r²SCAN+rVV10": 0.0, "optB88-vdW": 0.0, "RPBE": 0.0}, {"member": "SiH4 and then H2", "note": "Any metal from the precursor by itself grows at this compound face's rates, though it would soon cover the face, so such growth may be false. The precursor's carbon has no sink in the model's main runs, so any that stays shuts the face, and limits the growth by assumption. A lack of deposition by the precursor alone, or a window's upper end, is therefore no sign that it's stable. In the other limit, if its carbon can also become graphite with no barrier, which may be too easy, the precursor alone first goes on depositing at 250 °C in rev-vdW-DF2. Only bare C atoms and chains become graphite, so any other fragments can jam the face, and delay that by over 100 K. Near or below the simulated amounts of N*, DFT's layers rebuild the face or react, so their saturation is unsure, and a real face may go on reacting.", "rev-vdW-DF2": 0.0, "r²SCAN+rVV10": 0.0, "optB88-vdW": 0.0, "RPBE": 0.0}, {"member": "SiHCl3 and then H2", "note": "Any metal from the precursor by itself grows at this compound face's rates, though it would soon cover the face, so such growth may be false. The precursor's carbon has no sink in the model's main runs, so any that stays shuts the face, and limits the growth by assumption. A lack of deposition by the precursor alone, or a window's upper end, is therefore no sign that it's stable. In the other limit, if its carbon can also become graphite with no barrier, which may be too easy, the precursor alone first goes on depositing at 250 °C in rev-vdW-DF2. Only bare C atoms and chains become graphite, so any other fragments can jam the face, and delay that by over 100 K. In rev-vdW-DF2 at 375 °C a dose converts or removes nearly all of the main solid in the one layer within reach, so with a deeper reach it might go on. Near or below the simulated amounts of N*, DFT's layers rebuild the face or react, so their saturation is unsure, and a real face may go on reacting.", "rev-vdW-DF2": 0.0, "r²SCAN+rVV10": 0.0, "optB88-vdW": 0.0, "RPBE": 0.0}], "agreement": {"margin": 25.0, "all methods but RPBE": {"on_each_member's_sign": {"agree": 0, "disagree": 0, "too_close_to_tell": 12}, "on_each_pair's_order": {"agree": 0, "disagree": 0, "too_close_to_tell": 66}}, "all methods": {"on_each_member's_sign": {"agree": 0, "disagree": 0, "too_close_to_tell": 12}, "on_each_pair's_order": {"agree": 0, "disagree": 0, "too_close_to_tell": 66}}, "r²SCAN+rVV10 against rev-vdW-DF2": {"on_each_member's_sign": {"agree": 0, "disagree": 0, "too_close_to_tell": 12}, "on_each_pair's_order": {"agree": 0, "disagree": 0, "too_close_to_tell": 66}, "mean_difference": 0.0, "mean_absolute_difference_as_percent_of_the_mean_size": null, "mean_absolute_difference_in_changes_between_members_as_percent_of_their_mean_size": null}, "optB88-vdW against rev-vdW-DF2": {"on_each_member's_sign": {"agree": 0, "disagree": 0, "too_close_to_tell": 12}, "on_each_pair's_order": {"agree": 0, "disagree": 0, "too_close_to_tell": 66}, "mean_difference": 0.0, "mean_absolute_difference_as_percent_of_the_mean_size": null, "mean_absolute_difference_in_changes_between_members_as_percent_of_their_mean_size": null}, "RPBE against rev-vdW-DF2": {"on_each_member's_sign": {"agree": 0, "disagree": 0, "too_close_to_tell": 12}, "on_each_pair's_order": {"agree": 0, "disagree": 0, "too_close_to_tell": 66}, "mean_difference": 0.0, "mean_absolute_difference_as_percent_of_the_mean_size": null, "mean_absolute_difference_in_changes_between_members_as_percent_of_their_mean_size": null}}}]}